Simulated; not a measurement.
{"series": "Selective deposition: Hf(NMe₂)₄ [tetrakis(dimethylamido)hafnium] on a layer of each inhibitor on bare Rh(111)", "what_changes": "the inhibitor", "about": "These values are gathered from the members' own records, and the series may have further members that aren't given here. A pair of members is compared in the methods that have both. The methods disagree on it if two put it in opposite orders, each by more than any stated margin, and it's otherwise too close to tell if one is within that margin. Signs are counted likewise. A percentage is null where the mean size is within the margin. Agreement between methods doesn't show that they're right.", "quantities": [{"quantity": "the whole precursor's adsorption energy on the full layer, in eV", "methods_and_checks": ["Plane-wave PAW DFT on slabs in the DFT code. Learned potentials proposed the structures, r²SCAN+rVV10 converged them, and any other method is a single point on those. Energies have no zero-point terms. Each member has the fastest of its searched reactions, by transition-state theory at 250 °C and 10 Pa, so the sort can change along the series. A product can fall back until its by-product leaves, or until a further step uses it up, which is assumed to take a second. An H atom that splits off an arriving molecule on a metal is assumed not to return. The layer is one packing in a small periodic cell, on an ideal slab, and a missing molecule repeats in every cell. A real layer has a range of gaps, and boundaries and dirt, and can spread aside to make room. A co-reactant can also change it, as by hydrolysing a silane's remaining ligands. So these numbers don't say whether a real film grows. No barrier in a layer has been checked against a measurement. Forty cases on layers were searched again, from another seed and with twice the effort. In r²SCAN+rVV10, 76 bound states moved by 0.06 eV on average (5% of the binding), and three were lower by 0.2 to 0.9 eV. 126 reactions' tops moved by 0.15 eV (13% of their mean distance from the gas's level): 12 were lower by 0.2 to 1.3 eV, and 14 higher by 0.2 to 1.0. So the fastest rate at 250 °C moved over a hundredfold on 17 of 75 faces. Both searches share their potentials and their rules for sites, and can miss the same path. These are calculated steps on ideal slabs, and no forecast of whether or where a film grows, even where the methods agree. A rule that we built on such steps called 22 of 50 published cases of selective deposition rightly (44%), where always saying “no selectivity” gets 25."], "members": [{"member": "SiMe₃(NMe₂) [(dimethylamino)trimethylsilane]", "r²SCAN+rVV10": -1.02, "rev-vdW-DF2": -0.86, "optB88-vdW": -1.26}, {"member": "aniline", "r²SCAN+rVV10": -1.12, "rev-vdW-DF2": -0.95, "optB88-vdW": -1.33}]}, {"quantity": "the energy of the fastest reaction's top on the full layer, from the reactants, in eV"}, {"quantity": "the whole precursor's adsorption energy on the layer with one molecule missing, in eV", "methods_and_checks": ["Plane-wave PAW DFT on slabs in the DFT code. Learned potentials proposed the structures, r²SCAN+rVV10 converged them, and any other method is a single point on those. Energies have no zero-point terms. Each member has the fastest of its searched reactions, by transition-state theory at 250 °C and 10 Pa, so the sort can change along the series. A product can fall back until its by-product leaves, or until a further step uses it up, which is assumed to take a second. An H atom that splits off an arriving molecule on a metal is assumed not to return. The layer is one packing in a small periodic cell, on an ideal slab, and a missing molecule repeats in every cell. A real layer has a range of gaps, and boundaries and dirt, and can spread aside to make room. A co-reactant can also change it, as by hydrolysing a silane's remaining ligands. So these numbers don't say whether a real film grows. No barrier in a layer has been checked against a measurement. Forty cases on layers were searched again, from another seed and with twice the effort. In r²SCAN+rVV10, 76 bound states moved by 0.06 eV on average (5% of the binding), and three were lower by 0.2 to 0.9 eV. 126 reactions' tops moved by 0.15 eV (13% of their mean distance from the gas's level): 12 were lower by 0.2 to 1.3 eV, and 14 higher by 0.2 to 1.0. So the fastest rate at 250 °C moved over a hundredfold on 17 of 75 faces. Both searches share their potentials and their rules for sites, and can miss the same path. These are calculated steps on ideal slabs, and no forecast of whether or where a film grows, even where the methods agree. A rule that we built on such steps called 22 of 50 published cases of selective deposition rightly (44%), where always saying “no selectivity” gets 25."], "members": [{"member": "SiMe₃(NMe₂) [(dimethylamino)trimethylsilane]", "r²SCAN+rVV10": -1.27, "rev-vdW-DF2": -1.01, "optB88-vdW": -1.34}, {"member": "aniline", "r²SCAN+rVV10": -1.44, "rev-vdW-DF2": -1.13, "optB88-vdW": -1.47}]}, {"quantity": "the energy of the fastest reaction's top on the layer with one molecule missing, from the reactants, in eV"}]}